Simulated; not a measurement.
{"series": "Thermal ALD on Mo(111) from MoCl5", "what_changes": "the co-reactant", "about": "These values are gathered from the members' own records, and the series may have further members that aren't given here. A pair of members is compared in the methods that have both. The methods disagree on it if two put it in opposite orders, each by more than any stated margin, and it's otherwise too close to tell if one is within that margin. Signs are counted likewise. A percentage is null where the mean size is within the margin. Agreement between methods doesn't show that they're right.", "quantities": [{"quantity": "the lowest temperature at which the film grows, limited or not, in K", "methods_and_checks": ["Our own mean-field simulations of thermal ALD on one face of the film, every 25 °C from 50 to 650 °C, with rate constants from plane-wave DFT: rev-vdW-DF2's structures and vibrations, and each functional's single points. Doses are 10 Pa of the precursor for 2 s and 100 Pa of each co-reactant for 10 s. optB88-vdW is close kin to rev-vdW-DF2, and RPBE has no dispersion, which can give a molecule a false barrier to landing. The model has only the film's own surface and buries free carbon only where a quantity says so, so it can miss the decomposition that ends a real window. It assumes that by-products never return, so that an uphill cycle can run, that a dose of Si or B limits itself, and that just one layer of a compound film can react in a cycle, and mixes freely. It also assumes that H and a co-reactant's own species don't crowd the precursor's, though in DFT's layers they do. Many windows rest on that, so a note gives rev-vdW-DF2's value with shared crowding where it differs. Each cycle has its own list of steps, whose choice can change a carbon-bearing precursor's growth hundreds of times, and decide whether there is any. A full layer can jam, since a step's products need their whole size in it, which can give a false lack of growth. Growth can be very sensitive to those sizes: making one residue 7% smaller cut one cycle's a hundredfold, and giving fragments that differ only in H their own sizes, in place of one, moved some onsets by over 200 K, in several functionals alike. Growth counts as the film's where it's near its composition, the precursor doesn't go on depositing with its residues, and no one foreign solid stays favoured, with over one atom a nm² of its foreign elements on the face, through all the doses (in unlimited growth, the precursor's) of the last cycle, or of most of the last ones where they swing. One usually is after some dose, so a real film may be impure. Growth doesn't count as self-limited where a longer dose of the precursor, or of a co-reactant with Al or Zn, was found to raise the deposit steeply, to several layers. All four functionals put every checked deposition from a halide, a carbonyl or RuO4 too far uphill, by about half of its enthalpy's mean size, so a lack of growth, or etching, may be false even where they agree. This model missed our pass mark against published processes (70% of each outcome right, and temperatures within 50 K, better than guessing their median and 75% in order). So did an earlier version, whose cases guided its changes. It ran at its own doses, on flat faces, and is fitted to no case, but wasn't built blind to any. Growth counted, self-limited or not, at any temperature that the paper tried, unless one foreign solid stayed favoured. The figures are rev-vdW-DF2's. Its new cases are too few for a pass. Of 6 processes that grew the metal, it grew it in 3, but all of those are just old cases with one more dose. In 6 that grew an oxide or a nitride, it grew no metal, but nothing else either. For 7 precursors, its temperatures of decomposition were a mean 219 K from the published ones (42% of the absolute temperature; +162 K with its sign), or 120 K (23%; +40 K) if their carbon can become graphite, against 85 K for guessing their median. Many of the published ones are only upper bounds, and one is disputed. On the old cases, which are no test of the changes, it grew the metal in 19 of the 24 that did (RPBE in 4, and rev-vdW-DF2 in 2 if every adsorbate crowds every other), and wrongly in 3 of the 11 that didn't. It was off by 78 K (16%; +58 K) in 18 lowest reported temperatures of growth, against 47 K for guessing, and by 267 K (50%; +255 K) in 8 of decomposition, or 126 K (24%; +37 K) with graphite, against 86 K. Temperatures outside 50 to 650 °C count as those ends, and without graphite 9 of the 15 precursors didn't decompose below 650 °C. Most of the processes that grew the metal burn the ligands of Ru, Rh or Ir, and none confirms the model's growth from a chloride, or of a silicide or an aluminide. The model also missed our pass mark on published processes for Co, Cu, Ni, Pt, W and four nitrides, with no silicide or aluminide among them. They were listed beforehand, but the model was then changed after runs on closely related cycles, and a few weren't calculated. In rev-vdW-DF2 it grew the metal in 13 of 15 that did (7 if every adsorbate crowds every other, and 4 in RPBE), though two of those were only a Cu precursor's own decomposition. The count stayed at 13 until more of nitrogen's steps were added, which made it 14, but that came after these results had been seen, so the gain is no test. It grew the metal in just 2 of 12 more that had been set aside as poorer tests. It grew a conducting nitride in 2 of 10 that did, and only from 450 °C. Of 28 that gave an oxide, another nitride or nothing, it wrongly grew the conductor in 11 (4 with that crowding), and nothing in 14. With O₂ or O₃ as the only co-reactant, all 12 processes of Co, Cu, Ni and W really gave oxides, but it gave the metal in 7. It was off by a mean 122 K (23% of the absolute temperature; +89 K with its sign) in 11 lowest reported temperatures of growth, most of all on the nitrides, against 79 K for guessing their median. In 11 temperatures of decomposition, many only bounds and none on Cu or Ni, it was off by 264 K (51%; +264 K), or 135 K (26%; +84 K) with graphite, against 66 K. Those figures count as 650 °C the 2 that didn't grow below that, and the 7 that didn't decompose (1 with graphite)."], "members": [{"member": "Al(CH3)3", "note": "None up to 923 K in rev-vdW-DF2, r²SCAN+rVV10, optB88-vdW and RPBE. The cycles already deposit from 698 K in r²SCAN+rVV10 (solid C) and 623 K in optB88-vdW (solid C), and only the favouring of that solid keeps this from counting. How much of it would form wasn't calculated. Up to 400 °C the film is etched as MoCl4 in only some functionals (375 °C in RPBE), so that may be their error."}, {"member": "B2H6", "note": "None up to 923 K in rev-vdW-DF2, r²SCAN+rVV10, optB88-vdW and RPBE. MoCl4 leaves as fast as its vapour pressure in the model allows at 75 °C in optB88-vdW. That rate is an upper bound, and the pressure can be several powers of ten off, so any etching, onset or end of growth there is unsure. Near or below the simulated amounts of B*, DFT's layers rebuild the face or react, so their saturation is unsure, and a real face may go on reacting."}, {"member": "CH3OH", "note": "None up to 923 K in rev-vdW-DF2, r²SCAN+rVV10, optB88-vdW and RPBE. Near or below the simulated amounts of Cl*, DFT's layers rebuild the face or react, so their saturation is unsure, and a real face may go on reacting."}, {"member": "H2", "note": "None up to 923 K in rev-vdW-DF2, r²SCAN+rVV10, optB88-vdW and RPBE. MoCl4 leaves as fast as its vapour pressure in the model allows at 75 °C in optB88-vdW. That rate is an upper bound, and the pressure can be several powers of ten off, so any etching, onset or end of growth there is unsure."}, {"member": "H2O", "note": "None up to 923 K in rev-vdW-DF2, r²SCAN+rVV10, optB88-vdW and RPBE. MoO2 leaves as fast as its vapour pressure in the model allows at 600 to 650 °C in RPBE. That rate is an upper bound, and the pressure can be several powers of ten off, so any etching, onset or end of growth there is unsure. Up to 400 °C the film is etched as MoCl4 in only some functionals (200 to 400 °C in RPBE), so that may be their error. Near or below the simulated amounts of Cl* and O*, DFT's layers rebuild the face or react, so their saturation is unsure, and a real face may go on reacting."}, {"member": "HCOOH", "note": "None up to 923 K in rev-vdW-DF2, r²SCAN+rVV10, optB88-vdW and RPBE. MoO2 leaves as fast as its vapour pressure in the model allows at 625 to 650 °C in RPBE. That rate is an upper bound, and the pressure can be several powers of ten off, so any etching, onset or end of growth there is unsure. Near or below the simulated amounts of Cl* and O*, DFT's layers rebuild the face or react, so their saturation is unsure, and a real face may go on reacting."}, {"member": "N2H4", "note": "None up to 923 K in rev-vdW-DF2, r²SCAN+rVV10, optB88-vdW and RPBE. Near or below the simulated amounts of Cl* and N*, DFT's layers rebuild the face or react, so their saturation is unsure, and a real face may go on reacting."}, {"member": "NH3", "note": "None up to 923 K in rev-vdW-DF2, r²SCAN+rVV10, optB88-vdW and RPBE. Near or below the simulated amounts of Cl* and N*, DFT's layers rebuild the face or react, so their saturation is unsure, and a real face may go on reacting."}, {"member": "O2", "note": "None up to 923 K in rev-vdW-DF2, r²SCAN+rVV10, optB88-vdW and RPBE. MoO3 leaves as fast as its vapour pressure in the model allows at 650 °C in rev-vdW-DF2; 350 °C in RPBE. That rate is an upper bound, and the pressure can be several powers of ten off, so any etching, onset or end of growth there is unsure. Up to 400 °C the film is etched as MoO3 in only some functionals (350 °C in RPBE), so that may be their error. At 350 °C that gas's vapour pressure is about 1e-16 Pa in rev-vdW-DF2, 1e-20 Pa in r²SCAN+rVV10, 1e-17 Pa in optB88-vdW and 1e-5 Pa in RPBE. Near or below the simulated amounts of O*, DFT's layers rebuild the face or react, so their saturation is unsure, and a real face may go on reacting."}, {"member": "O2 and then H2", "note": "None up to 923 K in rev-vdW-DF2, r²SCAN+rVV10, optB88-vdW and RPBE. MoO3 leaves as fast as its vapour pressure in the model allows at 650 °C in rev-vdW-DF2; 300 to 350 °C in RPBE. That rate is an upper bound, and the pressure can be several powers of ten off, so any etching, onset or end of growth there is unsure. Near or below the simulated amounts of O*, DFT's layers rebuild the face or react, so their saturation is unsure, and a real face may go on reacting."}, {"member": "Si2H6", "note": "None up to 923 K in RPBE. With shared crowding, none. At 450 °C rev-vdW-DF2 favours solid MoCl2 after MoCl5, by 0.33 eV an atom; and MoSi2 after Si2H6, by 0.67 eV an atom. The model keeps such atoms on top, for another dose to remove, so a real film may be less pure, or that solid. MoCl4 leaves as fast as its vapour pressure in the model allows at 75 °C in optB88-vdW. That rate is an upper bound, and the pressure can be several powers of ten off, so any etching, onset or end of growth there is unsure.", "rev-vdW-DF2": 723.0, "r²SCAN+rVV10": 773.0, "optB88-vdW": 723.0}, {"member": "SiH4", "note": "None up to 923 K in RPBE. With shared crowding, none. At 450 °C rev-vdW-DF2 favours solid MoCl2 after MoCl5, by 0.33 eV an atom; and MoSi2 after SiH4, by 0.89 eV an atom. The model keeps such atoms on top, for another dose to remove, so a real film may be less pure, or that solid. MoCl4 leaves as fast as its vapour pressure in the model allows at 75 °C in optB88-vdW. That rate is an upper bound, and the pressure can be several powers of ten off, so any etching, onset or end of growth there is unsure. At 75 °C in optB88-vdW the cycles don't settle, but swing, and their mean is given. Such swings need the model's uniform layer, and may not be real.", "rev-vdW-DF2": 723.0, "r²SCAN+rVV10": 773.0, "optB88-vdW": 723.0}], "agreement": {"margin": 25.0, "all methods": {"on_each_member's_sign": {"agree": 2, "disagree": 0}, "on_each_pair's_order": {"agree": 0, "disagree": 0, "too_close_to_tell": 1}}, "r²SCAN+rVV10 against rev-vdW-DF2": {"on_each_member's_sign": {"agree": 2, "disagree": 0}, "on_each_pair's_order": {"agree": 0, "disagree": 0, "too_close_to_tell": 1}, "mean_difference": 50.0, "mean_absolute_difference_as_percent_of_the_mean_size": 6.9, "mean_absolute_difference_in_changes_between_members_as_percent_of_their_mean_size": null}, "optB88-vdW against rev-vdW-DF2": {"on_each_member's_sign": {"agree": 2, "disagree": 0}, "on_each_pair's_order": {"agree": 0, "disagree": 0, "too_close_to_tell": 1}, "mean_difference": 0.0, "mean_absolute_difference_as_percent_of_the_mean_size": 0.0, "mean_absolute_difference_in_changes_between_members_as_percent_of_their_mean_size": null}}}, {"quantity": "the width of the film's window of self-limited growth up to 400 °C, in K (25 for each temperature in it)", "methods_and_checks": ["Our own mean-field simulations of thermal ALD on one face of the film, every 25 °C from 50 to 650 °C, with rate constants from plane-wave DFT: rev-vdW-DF2's structures and vibrations, and each functional's single points. Doses are 10 Pa of the precursor for 2 s and 100 Pa of each co-reactant for 10 s. optB88-vdW is close kin to rev-vdW-DF2, and RPBE has no dispersion, which can give a molecule a false barrier to landing. The model has only the film's own surface and buries free carbon only where a quantity says so, so it can miss the decomposition that ends a real window. It assumes that by-products never return, so that an uphill cycle can run, that a dose of Si or B limits itself, and that just one layer of a compound film can react in a cycle, and mixes freely. It also assumes that H and a co-reactant's own species don't crowd the precursor's, though in DFT's layers they do. Many windows rest on that, so a note gives rev-vdW-DF2's value with shared crowding where it differs. Each cycle has its own list of steps, whose choice can change a carbon-bearing precursor's growth hundreds of times, and decide whether there is any. A full layer can jam, since a step's products need their whole size in it, which can give a false lack of growth. Growth can be very sensitive to those sizes: making one residue 7% smaller cut one cycle's a hundredfold, and giving fragments that differ only in H their own sizes, in place of one, moved some onsets by over 200 K, in several functionals alike. Growth counts as the film's where it's near its composition, the precursor doesn't go on depositing with its residues, and no one foreign solid stays favoured, with over one atom a nm² of its foreign elements on the face, through all the doses (in unlimited growth, the precursor's) of the last cycle, or of most of the last ones where they swing. One usually is after some dose, so a real film may be impure. Growth doesn't count as self-limited where a longer dose of the precursor, or of a co-reactant with Al or Zn, was found to raise the deposit steeply, to several layers. All four functionals put every checked deposition from a halide, a carbonyl or RuO4 too far uphill, by about half of its enthalpy's mean size, so a lack of growth, or etching, may be false even where they agree. This model missed our pass mark against published processes (70% of each outcome right, and temperatures within 50 K, better than guessing their median and 75% in order). So did an earlier version, whose cases guided its changes. It ran at its own doses, on flat faces, and is fitted to no case, but wasn't built blind to any. Growth counted, self-limited or not, at any temperature that the paper tried, unless one foreign solid stayed favoured. The figures are rev-vdW-DF2's. Its new cases are too few for a pass. Of 6 processes that grew the metal, it grew it in 3, but all of those are just old cases with one more dose. In 6 that grew an oxide or a nitride, it grew no metal, but nothing else either. For 7 precursors, its temperatures of decomposition were a mean 219 K from the published ones (42% of the absolute temperature; +162 K with its sign), or 120 K (23%; +40 K) if their carbon can become graphite, against 85 K for guessing their median. Many of the published ones are only upper bounds, and one is disputed. On the old cases, which are no test of the changes, it grew the metal in 19 of the 24 that did (RPBE in 4, and rev-vdW-DF2 in 2 if every adsorbate crowds every other), and wrongly in 3 of the 11 that didn't. It was off by 78 K (16%; +58 K) in 18 lowest reported temperatures of growth, against 47 K for guessing, and by 267 K (50%; +255 K) in 8 of decomposition, or 126 K (24%; +37 K) with graphite, against 86 K. Temperatures outside 50 to 650 °C count as those ends, and without graphite 9 of the 15 precursors didn't decompose below 650 °C. Most of the processes that grew the metal burn the ligands of Ru, Rh or Ir, and none confirms the model's growth from a chloride, or of a silicide or an aluminide. The model also missed our pass mark on published processes for Co, Cu, Ni, Pt, W and four nitrides, with no silicide or aluminide among them. They were listed beforehand, but the model was then changed after runs on closely related cycles, and a few weren't calculated. In rev-vdW-DF2 it grew the metal in 13 of 15 that did (7 if every adsorbate crowds every other, and 4 in RPBE), though two of those were only a Cu precursor's own decomposition. The count stayed at 13 until more of nitrogen's steps were added, which made it 14, but that came after these results had been seen, so the gain is no test. It grew the metal in just 2 of 12 more that had been set aside as poorer tests. It grew a conducting nitride in 2 of 10 that did, and only from 450 °C. Of 28 that gave an oxide, another nitride or nothing, it wrongly grew the conductor in 11 (4 with that crowding), and nothing in 14. With O₂ or O₃ as the only co-reactant, all 12 processes of Co, Cu, Ni and W really gave oxides, but it gave the metal in 7. It was off by a mean 122 K (23% of the absolute temperature; +89 K with its sign) in 11 lowest reported temperatures of growth, most of all on the nitrides, against 79 K for guessing their median. In 11 temperatures of decomposition, many only bounds and none on Cu or Ni, it was off by 264 K (51%; +264 K), or 135 K (26%; +84 K) with graphite, against 66 K. Those figures count as 650 °C the 2 that didn't grow below that, and the 7 that didn't decompose (1 with graphite)."], "members": [{"member": "Al(CH3)3", "note": "Up to 400 °C the film is etched as MoCl4 in only some functionals (375 °C in RPBE), so that may be their error.", "rev-vdW-DF2": 0.0, "r²SCAN+rVV10": 0.0, "optB88-vdW": 0.0, "RPBE": 0.0}, {"member": "B2H6", "note": "MoCl4 leaves as fast as its vapour pressure in the model allows at 75 °C in optB88-vdW. That rate is an upper bound, and the pressure can be several powers of ten off, so any etching, onset or end of growth there is unsure. Near or below the simulated amounts of B*, DFT's layers rebuild the face or react, so their saturation is unsure, and a real face may go on reacting.", "rev-vdW-DF2": 0.0, "r²SCAN+rVV10": 0.0, "optB88-vdW": 0.0, "RPBE": 0.0}, {"member": "CH3OH", "note": "Near or below the simulated amounts of Cl*, DFT's layers rebuild the face or react, so their saturation is unsure, and a real face may go on reacting.", "rev-vdW-DF2": 0.0, "r²SCAN+rVV10": 0.0, "optB88-vdW": 0.0, "RPBE": 0.0}, {"member": "H2", "note": "MoCl4 leaves as fast as its vapour pressure in the model allows at 75 °C in optB88-vdW. That rate is an upper bound, and the pressure can be several powers of ten off, so any etching, onset or end of growth there is unsure.", "rev-vdW-DF2": 0.0, "r²SCAN+rVV10": 0.0, "optB88-vdW": 0.0, "RPBE": 0.0}, {"member": "H2O", "note": "MoO2 leaves as fast as its vapour pressure in the model allows at 600 to 650 °C in RPBE. That rate is an upper bound, and the pressure can be several powers of ten off, so any etching, onset or end of growth there is unsure. Up to 400 °C the film is etched as MoCl4 in only some functionals (200 to 400 °C in RPBE), so that may be their error. Near or below the simulated amounts of Cl* and O*, DFT's layers rebuild the face or react, so their saturation is unsure, and a real face may go on reacting.", "rev-vdW-DF2": 0.0, "r²SCAN+rVV10": 0.0, "optB88-vdW": 0.0, "RPBE": 0.0}, {"member": "HCOOH", "note": "MoO2 leaves as fast as its vapour pressure in the model allows at 625 to 650 °C in RPBE. That rate is an upper bound, and the pressure can be several powers of ten off, so any etching, onset or end of growth there is unsure. Near or below the simulated amounts of Cl* and O*, DFT's layers rebuild the face or react, so their saturation is unsure, and a real face may go on reacting.", "rev-vdW-DF2": 0.0, "r²SCAN+rVV10": 0.0, "optB88-vdW": 0.0, "RPBE": 0.0}, {"member": "N2H4", "note": "Near or below the simulated amounts of Cl* and N*, DFT's layers rebuild the face or react, so their saturation is unsure, and a real face may go on reacting.", "rev-vdW-DF2": 0.0, "r²SCAN+rVV10": 0.0, "optB88-vdW": 0.0, "RPBE": 0.0}, {"member": "NH3", "note": "Near or below the simulated amounts of Cl* and N*, DFT's layers rebuild the face or react, so their saturation is unsure, and a real face may go on reacting.", "rev-vdW-DF2": 0.0, "r²SCAN+rVV10": 0.0, "optB88-vdW": 0.0, "RPBE": 0.0}, {"member": "O2", "note": "MoO3 leaves as fast as its vapour pressure in the model allows at 650 °C in rev-vdW-DF2; 350 °C in RPBE. That rate is an upper bound, and the pressure can be several powers of ten off, so any etching, onset or end of growth there is unsure. Up to 400 °C the film is etched as MoO3 in only some functionals (350 °C in RPBE), so that may be their error. At 350 °C that gas's vapour pressure is about 1e-16 Pa in rev-vdW-DF2, 1e-20 Pa in r²SCAN+rVV10, 1e-17 Pa in optB88-vdW and 1e-5 Pa in RPBE. Near or below the simulated amounts of O*, DFT's layers rebuild the face or react, so their saturation is unsure, and a real face may go on reacting.", "rev-vdW-DF2": 0.0, "r²SCAN+rVV10": 0.0, "optB88-vdW": 0.0, "RPBE": 0.0}, {"member": "O2 and then H2", "note": "MoO3 leaves as fast as its vapour pressure in the model allows at 650 °C in rev-vdW-DF2; 300 to 350 °C in RPBE. That rate is an upper bound, and the pressure can be several powers of ten off, so any etching, onset or end of growth there is unsure. Near or below the simulated amounts of O*, DFT's layers rebuild the face or react, so their saturation is unsure, and a real face may go on reacting.", "rev-vdW-DF2": 0.0, "r²SCAN+rVV10": 0.0, "optB88-vdW": 0.0, "RPBE": 0.0}, {"member": "Si2H6", "note": "MoCl4 leaves as fast as its vapour pressure in the model allows at 75 °C in optB88-vdW. That rate is an upper bound, and the pressure can be several powers of ten off, so any etching, onset or end of growth there is unsure.", "rev-vdW-DF2": 0.0, "r²SCAN+rVV10": 0.0, "optB88-vdW": 0.0, "RPBE": 0.0}, {"member": "SiH4", "note": "MoCl4 leaves as fast as its vapour pressure in the model allows at 75 °C in optB88-vdW. That rate is an upper bound, and the pressure can be several powers of ten off, so any etching, onset or end of growth there is unsure. At 75 °C in optB88-vdW the cycles don't settle, but swing, and their mean is given. Such swings need the model's uniform layer, and may not be real.", "rev-vdW-DF2": 0.0, "r²SCAN+rVV10": 0.0, "optB88-vdW": 0.0, "RPBE": 0.0}], "agreement": {"margin": 25.0, "all methods but RPBE": {"on_each_member's_sign": {"agree": 0, "disagree": 0, "too_close_to_tell": 12}, "on_each_pair's_order": {"agree": 0, "disagree": 0, "too_close_to_tell": 66}}, "all methods": {"on_each_member's_sign": {"agree": 0, "disagree": 0, "too_close_to_tell": 12}, "on_each_pair's_order": {"agree": 0, "disagree": 0, "too_close_to_tell": 66}}, "r²SCAN+rVV10 against rev-vdW-DF2": {"on_each_member's_sign": {"agree": 0, "disagree": 0, "too_close_to_tell": 12}, "on_each_pair's_order": {"agree": 0, "disagree": 0, "too_close_to_tell": 66}, "mean_difference": 0.0, "mean_absolute_difference_as_percent_of_the_mean_size": null, "mean_absolute_difference_in_changes_between_members_as_percent_of_their_mean_size": null}, "optB88-vdW against rev-vdW-DF2": {"on_each_member's_sign": {"agree": 0, "disagree": 0, "too_close_to_tell": 12}, "on_each_pair's_order": {"agree": 0, "disagree": 0, "too_close_to_tell": 66}, "mean_difference": 0.0, "mean_absolute_difference_as_percent_of_the_mean_size": null, "mean_absolute_difference_in_changes_between_members_as_percent_of_their_mean_size": null}, "RPBE against rev-vdW-DF2": {"on_each_member's_sign": {"agree": 0, "disagree": 0, "too_close_to_tell": 12}, "on_each_pair's_order": {"agree": 0, "disagree": 0, "too_close_to_tell": 66}, "mean_difference": 0.0, "mean_absolute_difference_as_percent_of_the_mean_size": null, "mean_absolute_difference_in_changes_between_members_as_percent_of_their_mean_size": null}}}]}